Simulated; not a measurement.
{"series": "O replaced by 2 Cl (3 for each (1×1) cell), on bare (111) faces of the class: oxide", "what_changes": "the material, and with it the slab's cell and thickness", "about": "These values are gathered from the members' own records, and the series may have further members that aren't given here. A pair of members is compared in the methods that have both. The methods disagree on it if two put it in opposite orders, each by more than any stated margin, and it's otherwise too close to tell if one is within that margin. Signs are counted likewise. A percentage is null where the mean size is within the margin. Agreement between methods doesn't show that they're right.", "quantities": [{"quantity": "the mean energy of O(surface) + 2 HCl(g) → 2 Cl(surface) + H₂O(g), in eV", "methods_and_checks": ["r²SCAN+rVV10, on the lowest structures that a search on learned potentials and DFT's relaxations found. A mean or a change counts from the starting surface. RPBE, rev-vdW-DF2 and HSE06 are single points on the r²SCAN+rVV10 structures and lattice, and of those only rev-vdW-DF2 has dispersion. The cell keeps the untreated lattice, so a modified layer can be strained. Energies have no zero-point, thermal or spin–orbit terms, and none is a barrier. These values haven't been checked against measurements."], "members": [{"member": "bare bixbyite In₂O₃(111), at 1.7 per nm²", "note": "The added atoms lie on the surface, and break none of its back bonds.", "r²SCAN+rVV10": -3.1, "RPBE": -2.11, "rev-vdW-DF2": -2.71, "HSE06": -2.78}, {"member": "bare bixbyite Y₂O₃(111), at 1.5 per nm²", "note": "The added atoms lie on the surface, and break none of its back bonds.", "r²SCAN+rVV10": -3.81, "RPBE": -2.89, "rev-vdW-DF2": -3.43, "HSE06": -3.49}], "agreement": {"margin": 0.03, "all methods": {"on_each_member's_sign": {"agree": 2, "disagree": 0}, "on_each_pair's_order": {"agree": 1, "disagree": 0}}, "RPBE against r²SCAN+rVV10": {"on_each_member's_sign": {"agree": 2, "disagree": 0}, "on_each_pair's_order": {"agree": 1, "disagree": 0}, "mean_difference": 0.955, "mean_absolute_difference_as_percent_of_the_mean_size": 27.6, "mean_absolute_difference_in_changes_between_members_as_percent_of_their_mean_size": 9.9}, "rev-vdW-DF2 against r²SCAN+rVV10": {"on_each_member's_sign": {"agree": 2, "disagree": 0}, "on_each_pair's_order": {"agree": 1, "disagree": 0}, "mean_difference": 0.385, "mean_absolute_difference_as_percent_of_the_mean_size": 11.1, "mean_absolute_difference_in_changes_between_members_as_percent_of_their_mean_size": 1.4}, "HSE06 against r²SCAN+rVV10": {"on_each_member's_sign": {"agree": 2, "disagree": 0}, "on_each_pair's_order": {"agree": 1, "disagree": 0}, "mean_difference": 0.32, "mean_absolute_difference_as_percent_of_the_mean_size": 9.3, "mean_absolute_difference_in_changes_between_members_as_percent_of_their_mean_size": 0.0}}}, {"quantity": "the rise of the vacuum level over the slab's inside, in eV", "methods_and_checks": ["r²SCAN+rVV10, on the lowest structures that a search on learned potentials and DFT's relaxations found. A mean or a change counts from the starting surface. RPBE, rev-vdW-DF2 and HSE06 are single points on the r²SCAN+rVV10 structures and lattice, and of those only rev-vdW-DF2 has dispersion. The cell keeps the untreated lattice, so a modified layer can be strained. Energies have no zero-point, thermal or spin–orbit terms, and none is a barrier. These values haven't been checked against measurements."], "members": [{"member": "bare bixbyite In₂O₃(111), at 1.7 per nm²", "r²SCAN+rVV10": 0.62, "RPBE": 0.64, "rev-vdW-DF2": 0.56, "HSE06": 0.68}, {"member": "bare bixbyite Y₂O₃(111), at 1.5 per nm²", "r²SCAN+rVV10": 0.94, "RPBE": 0.94, "rev-vdW-DF2": 0.87, "HSE06": 0.96}], "agreement": {"margin": 0.03, "all methods": {"on_each_member's_sign": {"agree": 2, "disagree": 0}, "on_each_pair's_order": {"agree": 1, "disagree": 0}}, "RPBE against r²SCAN+rVV10": {"on_each_member's_sign": {"agree": 2, "disagree": 0}, "on_each_pair's_order": {"agree": 1, "disagree": 0}, "mean_difference": 0.01, "mean_absolute_difference_as_percent_of_the_mean_size": 1.3, "mean_absolute_difference_in_changes_between_members_as_percent_of_their_mean_size": 6.3}, "rev-vdW-DF2 against r²SCAN+rVV10": {"on_each_member's_sign": {"agree": 2, "disagree": 0}, "on_each_pair's_order": {"agree": 1, "disagree": 0}, "mean_difference": -0.065, "mean_absolute_difference_as_percent_of_the_mean_size": 8.3, "mean_absolute_difference_in_changes_between_members_as_percent_of_their_mean_size": 3.1}, "HSE06 against r²SCAN+rVV10": {"on_each_member's_sign": {"agree": 2, "disagree": 0}, "on_each_pair's_order": {"agree": 1, "disagree": 0}, "mean_difference": 0.04, "mean_absolute_difference_as_percent_of_the_mean_size": 5.1, "mean_absolute_difference_in_changes_between_members_as_percent_of_their_mean_size": 12.5}}}]}